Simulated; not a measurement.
{"formula": "Rb4K2Be2O5", "space_group": "C2/m", "property": "orbital make-up of the electronic states", "method": {"name": "r²SCAN, with Löwdin's projections of the states", "program": "our DFT code", "known_error": "In our tests on 61 crystals, our DFT code and VASP agreed within 0.05 eV on a centre and 1 point on a share nine times in ten, but another choice of orbitals often changes a share by 10 to 60% of itself, and typically moves a centre by 0.1 eV, or by 0.3 for an early metal's d and 0.7 for a metal's p."}, "notes": ["Our DFT code projects the states on free atoms' orbitals, made orthogonal by Löwdin's method, and our own script averages over energy, so counts and shares are approximate.", "A shell's centre is the mean energy of the middle 80% of its filled states, over all its element's atoms, and its marks are the means around their 10% and 90% points. Its count includes its share of the bonds, so a formally empty shell has one too.", "What a shell has below the lowest energy that is counted, as in the 2s bands of N, O and F, is left out, so its count can be short.", "Energies are from the valence-band top, and states are counted down to −12 eV, or −17 for Rb 4p and K 3p. A shell may have gaps between its marks, so its centre is a mean and needn't be a level. Weight in a distant band can pull a mark far out, and the centre too.", "The shares of the highest filled and the lowest empty state are means over any states that are degenerate with them. Those within 0.3 eV can differ, since a flatter band nearby can outweigh that state.", "These states are calculated without spin–orbit coupling, which would split Rb 4p.", "The remaining notes are on the crystal's structure and ground state.", "The gap in r²SCAN is typically 20 to 30% too narrow, by our tests."], "caution": "Some of these results are doubtful; see the notes after them.", "values": {"filled_shells": {"Rb 4p": {"electrons_per_atom": 5.9, "centre_eV": -10.73, "lower_mark_eV": -11.3, "upper_mark_eV": -10.2}, "K 3p": {"electrons_per_atom": 6.0, "centre_eV": -13.31, "lower_mark_eV": -13.5, "upper_mark_eV": -13.0}, "O 2p": {"electrons_per_atom": 5.3, "centre_eV": -1.22, "lower_mark_eV": -2.8, "upper_mark_eV": -0.2}}, "shares_within_0.3_eV_of_the_valence_band_top_percent": {"O 2p": 95, "the rest": 5}, "shares_within_0.3_eV_of_the_conduction_band_bottom_percent": {"O 2p": 3, "the rest": 97}, "shares_of_the_highest_filled_state_percent": {"O 2p": 96, "the rest": 4}, "shares_of_the_lowest_empty_state_percent": {"the rest": 100}}, "structure": {"cell": {"a": 6.582, "b": 11.31, "c": 6.486, "beta": 95.87}, "sites": [["Rb", "4g", 0, 0.2429, 0], ["Rb", "4i", 0.3393, 0, 0.682], ["K", "4h", 0, 0.2264, 0.5], ["Be", "4i", 0.1792, 0, 0.1864], ["O", "2a", 0, 0, 0], ["O", "8j", 0.2316, 0.3803, 0.7211]], "relaxed_in": "r²SCAN", "starting_structure": "a guess, made by putting other elements into another crystal's structure, and relaxing or resizing it with learned potentials"}, "ground_state": {"method": "r²SCAN", "program": "our DFT code", "energy_above_hull_meV_per_atom": 7, "magnetic_order": "none"}, "notes_on_the_results": {"notes": ["The highest energy at which Rb 4p holds most of the states is −9.70 eV, and the next band begins 5.70 eV above that. The highest energy at which K 3p holds most of the states is −12.90 eV, and the next band begins 1.45 eV above that.", "The rest of the states lies in shells that aren't named, such as most elements' outer s, or in no orbital, as between the atoms. At the conduction-band bottom it is so large that the named shells are a poor description. Most metals' empty p shells aren't projected on, so their neighbours' counts and shares take in part of that weight."]}, "run_times": {"this_property": ["Our DFT code, r²SCAN single point with density of states (13 atoms, 100 k-points, 900-point k-mesh for the density of states): 38 s on 16 vCPUs (Intel Xeon)."]}}